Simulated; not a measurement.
{"formula": "AlSnSe", "space_group": "R-3m", "property": "orbital make-up of the electronic states", "method": {"name": "r²SCAN+rVV10, with Löwdin's projections of the states", "program": "our DFT code", "known_error": "In our tests on 61 crystals, our DFT code and VASP agreed within 0.05 eV on a centre and 1 point on a share nine times in ten, but another choice of orbitals often changes a share by 10 to 60% of itself, and typically moves a centre by 0.1 eV, or by 0.3 for an early metal's d and 0.7 for a metal's p."}, "notes": ["Our DFT code projects the states on free atoms' orbitals, made orthogonal by Löwdin's method, and our own script averages over energy, so counts and shares are approximate.", "A shell's centre is the mean energy of the middle 80% of its filled states, over all its element's atoms, and its marks are the means around their 10% and 90% points. Its count includes its share of the bonds, so a formally empty shell has one too.", "Energies are from the Fermi level, and states are counted down to −17 eV. A shell may have gaps between its marks, so its centre is a mean and needn't be a level. Weight in a distant band can pull a mark far out, and the centre too.", "Densities of states are of both spins, and are converged to about 5%, except beside narrow peaks and in dips. Those at the Fermi level are averaged over about 0.1 eV, so beside a steep edge they take in its tail.", "The rest of the states lies in shells that aren't named, such as most elements' outer s, or in no orbital, as between the atoms.", "These states are calculated without spin–orbit coupling, which would split Se 4p and Sn 5p."], "caution": "The crystal's structure or ground state is in some doubt; see the notes after the results.", "structure": {"cell": {"a": 4.075, "c": 35.16}, "sites": [["Al", "6c", 0, 0, 0.2602], ["Sn", "6c", 0, 0, 0.1855], ["Se", "6c", 0, 0, 0.3795]], "relaxed_in": "r²SCAN+rVV10", "starting_structure": "a guess, made by putting other elements into a structure that a learned potential had relaxed, and scaling its cell"}, "values": {"filled_shells": {"Al 3p": {"electrons_per_atom": 1.6, "centre_eV": null, "lower_mark_eV": null, "upper_mark_eV": -3.1}, "Sn 5s": {"electrons_per_atom": 1.3, "centre_eV": -8.41, "lower_mark_eV": -11.0, "upper_mark_eV": -4.6}, "Sn 5p": {"electrons_per_atom": 2.8, "centre_eV": -3.5, "lower_mark_eV": -8.2, "upper_mark_eV": -1.2}, "Se 4p": {"electrons_per_atom": 4.5, "centre_eV": -4.92, "lower_mark_eV": -7.3, "upper_mark_eV": -3.0}}, "states_at_the_fermi_level_per_eV_per_atom": 0.21, "mean_states_per_eV_per_atom_in_ranges_from_the_fermi_level": {"−1.5 to 0 eV": 0.11, "−0.3 to 0 eV": 0.094, "0 to 0.3 eV": 0.29, "0 to 1.5 eV": 0.52}, "shares_at_the_fermi_level_percent": {"Sn 5p": 34, "Al 3p": 24, "Se 4p": 9, "Sn 5s": 3, "the rest": 30}, "states_at_the_fermi_level_per_eV_per_atom_of_its_element": {"Al 3p": 0.15, "Sn 5s": 0.02, "Sn 5p": 0.21, "Se 4p": 0.059}}, "ground_state": {"method": "r²SCAN+rVV10", "program": "our DFT code", "energy_above_hull_meV_per_atom": 169, "magnetic_order": "none"}, "notes_on_the_results": {"notes": ["Part of Al 3p lies far down, among the s bands, which pull its lower mark down to −15.0 eV, and can pull its centre too, which comes out at −6.51 eV, so neither is given as a value.", "Within 1.5 eV of the Fermi level the density of states, per eV and atom and averaged over about 0.1 eV, is highest (0.80) at +0.95 eV. It stays above half of that from +0.38 to +1.33 eV. Within 1.5 eV of the Fermi level it is lowest (0.069) at −0.35 eV.", "The remaining notes are on the crystal's structure and ground state.", "The crystal's relaxation moved far from the starting structure."]}, "run_times": {"this_property": ["Our DFT code, r²SCAN+rVV10 single point with density of states (6 atoms, 10×10×10 k-mesh, 19×19×19 k-mesh for the density of states): 26 s on 16 vCPUs (AMD EPYC)."]}}